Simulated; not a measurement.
{"property": "how strain changes a point defect's energies", "host": "α-quartz", "formula": "SiO2", "defect": "B on a site of Si paired with an interstitial Cu", "symbol": "B_Si–Cu_i", "method": "Plane-wave PAW DFT, in a supercell of 144 sites with one k-point away from Γ, Gaussian smearing of 0.01 eV and no symmetry, at 0 K and without vibrations, dispersion or spin–orbit coupling. Each charge starts from its own lowest site, structure and spin, which a search of many sites, rebonded shapes and random moves had found in r²SCAN and HSE06, without strain and with an older build. HSE06 relaxed the atoms to 0.005 eV/Å without strain, and to 0.01 at each strain of the series. DD-r²SCAN and r²SCAN each moved the atoms again, without strain. Each method has its own lattice and elastic constants, and its cutoff's middle is 510 eV in HSE06, 570 eV in DD-r²SCAN and 570 eV in r²SCAN. DD-r²SCAN is a dielectric-dependent global hybrid on r²SCAN, whose 41.7% of exact exchange is the inverse of r²SCAN's optical permittivity. G₀W₀ gives only the slope of the host's gap, on r²SCAN's orbitals and lattice and among 4×4×2 k-points, and warned that its gap or screening isn't converged. Each relaxed cell was searched for lower electronic states, with an open shell's net spin held. A strained one starts from the unstrained structure and magnetic order, so another form may come lower under strain. Dipoles come from the stress less the perfect supercell's, averaged over the defect's own symmetry. Charged formation energies have Kumagai and Oba's correction, with r²SCAN's static permittivity and its slope in the strain. Their dipoles take the band edge's own slope, in place of the program's estimated offset.", "known_error": "Against measurements, and as a share of their mean size, HSE06 missed the volumes of 12 dopants in Si, Ge, GaAs and diamond by 20% on average, the pressure shifts of 16 levels in Si, Ge, GaAs and InP by 19%, and the traceless dipoles of 6 defects in Si and diamond by 26%, with every clear sign right. Most of those levels' shifts are largely the band's own. No other host was checked, and so no oxide or nitride.", "definitions": "Strain and stress are positive in tension. The conventional cell's a lies along x and its b in the plane of x and y, and tensors are listed as xx, yy, zz, yz, xz and xy. The elastic dipole is minus the formation energy's slope in the strain, with the atoms' chemical potentials fixed. The relaxation volume is that energy's slope in the pressure, where 1 Å³ is 6.24 meV/GPa. It's the crystal's change of volume at a fixed number of sites. An atom's listed neighbours are only its nearest, and may leave out bonds that are over about a tenth longer. A charged defect's values depend on where its electrons go, and have the Fermi level tied to the valence band's top unless they name the conduction band. Where a strain splits either edge, dipoles and slopes take its mean, while the series takes the highest valence state and the lowest conduction one. Under biaxial strain the crystal is a film on the named plane with a free face, and under uniaxial stress a bar along the named direction with free sides, both by linear elasticity. Slopes are for the printed orientation under each equivalent plane or direction. The series takes at each sign the one that lowers the energy most, as if the defect could turn. Each charge is oriented and turned by itself, so the difference of two charges' printed slopes needn't be a level's. The values hold only for the printed form and its copies under the host's symmetry. Any form on an unlike site or along an unlike bond wasn't strained, though it can lie close in energy and have slopes of the other sign.", "notes": ["In this host relaxation volumes, and the slopes that follow from them, can depend on the supercell's size. In r²SCAN a larger supercell changed 5 of 14 tested states' relaxation volumes in this host by 12 to 26%.", "A charged state's volume from the pressure series' energies is rough in this host. A level that involves a strongly relaxed state can depend on the cell. ", "By the search it can also take the charge -2, at which it wasn't strained.", "All the methods share a supercell and k-point that needn't have the host's symmetry. Where an unpaired electron has nearly equal orbitals to choose from, that can pick one or turn the dipole."], "host_crystal": {"space_group": "P3_221", "a_b_c_Å": {"HSE06": [4.982, 4.982, 5.467], "DD-r²SCAN": [4.904, 4.904, 5.392], "r²SCAN": [4.919, 4.919, 5.416]}, "volume_per_atom_Å3": {"HSE06": 13.06, "DD-r²SCAN": 12.48, "r²SCAN": 12.61}, "bulk_modulus_GPa": {"HSE06": 32, "DD-r²SCAN": 36, "r²SCAN": 38}, "elastic_constants_in_HSE06_GPa": {"C11": 87, "C12": -3, "C13": 7, "C14": 20, "C24": -20, "C33": 94, "C44": 55, "C56": 20, "C66": 45}, "band_gap_eV": {"HSE06": 7.7, "DD-r²SCAN": 10.63, "r²SCAN": 6.61}, "gap_under_pressure_meV_per_GPa": {"HSE06": 105.0, "DD-r²SCAN": 129.0, "r²SCAN": 93.1, "G₀W₀": 77.2}, "dipole_to_add_per_unit_charge_for_the_conduction_band_in_HSE06_eV": [3.5, 3.5, 3.0, 0.0, 0.0, 0.0]}, "states": [{"charge": 1, "net_spin_μB": 1, "structure_in_HSE06": {"point_group_within_0.04_Å": "1", "in_words": "One B has 2 O at 1.39 to 1.40 Å and 2 O at 1.55 to 1.61 Å, and lies 0.26 Å from a site of Si, which in the perfect crystal has 4 neighbours at a mean 1.61 Å. One Cu lies between the sites, with 3 O at 1.84 to 1.98 Å. The host's other largest moves are O by 0.34 Å. The largest moments, in μB, are 0.76 on Cu.", "nearest_atoms_Å": ["B 1.22 -0.01 -0.33", "Cu -1.22 -0.06 0.39", "O 1.93 0.59 -1.37", "O 1.96 -0.63 0.69", "O 0.07 -0.92 -0.85", "O 0.24 1.06 0.38", "O -2.95 -0.84 0.68", "O -1.24 1.62 2.36"]}, "Bader_charges_and_volumes_in_HSE06": "B +2.46 e and 1.2 Å³; Cu +1.31 e and 11.2 Å³; the perfect host's O -1.68 e and 18.2 Å³; the perfect host's Si +3.35 e and 2.7 Å³", "elastic_dipole_eV": {"HSE06": [0.8, -3.2, -4.8, -0.4, 1.7, 1.3], "DD-r²SCAN": [0.7, -3.1, -5.3, -0.6, 1.5, 1.5], "r²SCAN": [0.9, -2.9, -4.7, -1.2, 1.6, 1.4]}, "relaxation_volume_Å3": {"HSE06": -11.2, "DD-r²SCAN": -10.5, "r²SCAN": -8.4}, "relaxation_volume_with_the_Fermi_level_at_the_conduction_band_Å3": {"HSE06": 5.6, "DD-r²SCAN": 10.1, "r²SCAN": 6.5}, "slopes_of_the_formation_energy": {"meV_per_%_of_biaxial_strain": {"(0 0 1)": {"HSE06": 17, "DD-r²SCAN": 16, "r²SCAN": 9}}, "meV_per_%_of_strain_under_uniaxial_stress": {"[1 0 0]": {"HSE06": -15, "DD-r²SCAN": -17, "r²SCAN": -23}, "[1 1 0]": {"HSE06": 13, "DD-r²SCAN": 9, "r²SCAN": 8}, "[0 1 0]": {"HSE06": 25, "DD-r²SCAN": 28, "r²SCAN": 27}}}}, {"charge": 0, "net_spin_μB": 0, "structure_in_HSE06": {"point_group_within_0.1_Å": "1", "in_words": "One B has 4 O at 1.42 to 1.53 Å, and lies 0.24 Å from a site of Si, which in the perfect crystal has 4 neighbours at a mean 1.61 Å. One Cu lies between the sites, with 3 O at 2.00 to 2.02 Å and 1 O at 2.45 Å.", "nearest_atoms_Å": ["B 1.29 0.07 -0.12", "Cu -1.28 -0.13 0.18", "O 2.09 0.68 -1.12", "O 2.05 -0.56 0.92", "O 0.32 1.06 0.52", "O 0.32 -0.92 -0.77", "O -3.05 -0.70 0.94", "O -3.11 0.79 -1.18"]}, "Bader_charges_and_volumes_in_HSE06": "B +2.46 e and 1.2 Å³; Cu +0.73 e and 14.4 Å³", "elastic_dipole_eV": {"HSE06": [1.8, -2.6, -2.9, 0.5, -0.2, 0.5], "DD-r²SCAN": [1.9, -2.8, -3.4, 0.7, 0.0, 0.0], "r²SCAN": [1.9, -2.3, -2.9, 0.3, 0.1, 0.5]}, "relaxation_volume_Å3": {"HSE06": -5.5, "DD-r²SCAN": -5.6, "r²SCAN": -4.0}, "slopes_of_the_formation_energy": {"meV_per_%_of_biaxial_strain": {"(0 0 1)": {"HSE06": 4, "DD-r²SCAN": 3, "r²SCAN": -2}}, "meV_per_%_of_strain_under_uniaxial_stress": {"[1 0 0]": {"HSE06": -19, "DD-r²SCAN": -23, "r²SCAN": -24}, "[1 1 0]": {"HSE06": 8, "DD-r²SCAN": 13, "r²SCAN": 6}, "[0 1 0]": {"HSE06": 17, "DD-r²SCAN": 13, "r²SCAN": 15}}}}], "levels": [{"transition": "(+1/0)", "above_the_valence_band_eV": {"HSE06": 2.73, "DD-r²SCAN": 4.85, "r²SCAN": 1.93}, "growth_of_its_distance_from_the_valence_band_meV_per_GPa": {"HSE06": 36, "DD-r²SCAN": 31, "r²SCAN": 28}, "growth_of_its_distance_from_the_conduction_band_meV_per_GPa": {"HSE06": 69, "DD-r²SCAN": 98, "r²SCAN": 66}}], "agreement_of_the_methods": "Each of the defect's volumes and slopes has 3 methods. Of the 12 that aren't close to zero, they agree on every sign, and their range is a median 31% of the largest size. They agree on the order of the charges' volumes.", "series_in_HSE06": {"hydrostatic_pressure": {"volume_change_%": [-1.5, 0.0, 1.5], "pressure_GPa": [0.52, 0.0, -0.45], "band_gap_eV": [7.754, 7.702, 7.649], "charge_+1": {"change_in_formation_energy_meV": [-34, 0, 39], "the_same_at_the_conduction_band_meV": [18, 0, -14], "mean_distance_from_B_to_its_3_nearest_O_Å": [1.447, 1.448, 1.449], "mean_distance_from_Cu_to_its_3_nearest_O_Å": [1.917, 1.914, 1.909]}, "charge_0": {"change_in_formation_energy_meV": [-16, 0, 18], "mean_distance_from_B_to_its_4_nearest_O_Å": [1.475, 1.476, 1.477], "mean_distance_from_Cu_to_its_3_nearest_O_Å": [2.017, 2.017, 2.016]}, "(+1/0)_above_the_valence_band_eV": [2.746, 2.728, 2.707]}, "biaxial_strain_on_(0 0 1)": {"strain_%": [-2.0, -1.0, 0.0, 1.0, 2.0], "stress_GPa": [-1.82, -0.88, 0.0, 0.78, 1.53], "volume_change_per_unit_strain": 1.85, "band_gap_eV": [7.834, 7.768, 7.702, 7.633, 7.55], "rise_of_the_valence_top_beyond_its_mean_slope_meV": [-1, -1, 0, 4, 21], "charge_+1": {"change_in_formation_energy_meV": [-29, -16, 0, 23, 64], "the_same_at_the_conduction_band_meV": [103, 50, 0, -46, -89], "mean_distance_from_B_to_its_3_nearest_O_Å": [1.446, 1.447, 1.448, 1.45, 1.452], "mean_distance_from_Cu_to_its_3_nearest_O_Å": [1.917, 1.916, 1.914, 1.911, 1.907]}, "charge_0": {"change_in_formation_energy_meV": [-1, -2, 0, 6, 16], "mean_distance_from_B_to_its_4_nearest_O_Å": [1.473, 1.474, 1.476, 1.477, 1.479], "mean_distance_from_Cu_to_its_3_nearest_O_Å": [2.019, 2.016, 2.017, 2.016, 2.013]}, "(+1/0)_above_the_valence_band_eV": [2.756, 2.742, 2.728, 2.711, 2.681]}, "uniaxial_stress_along_[1 0 0]_unless_another_is_named": {"strain_%": [-1.0, 0.0, 1.0], "stress_GPa": [-0.8, 0.0, 0.8], "volume_change_per_unit_strain": 0.89, "band_gap_eV": [7.733, 7.702, 7.657], "rise_of_the_valence_top_beyond_its_mean_slope_meV": [0, 0, 13], "charge_+1": {"direction": ["[0 1 0]", null, "[1 0 0]"], "change_in_formation_energy_meV": [-24, 0, 0], "the_same_at_the_conduction_band_meV": [6, 0, -45], "mean_distance_from_B_to_its_3_nearest_O_Å": [1.45, 1.448, 1.449], "mean_distance_from_Cu_to_its_3_nearest_O_Å": [1.916, 1.914, 1.914]}, "charge_0": {"direction": ["[0 1 0]", null, "[1 0 0]"], "change_in_formation_energy_meV": [-16, 0, -17], "mean_distance_from_B_to_its_4_nearest_O_Å": [1.475, 1.476, 1.477], "mean_distance_from_Cu_to_its_3_nearest_O_Å": [2.019, 2.017, 2.016]}, "(+1/0)_above_the_valence_band_eV": [2.737, 2.728, 2.711]}}, "run_times": ["HSE06 relaxation and search for lower states of the perfect supercell, in the DFT code (144 atoms): 24 s on one H200.", "HSE06 relaxation and search for lower states, in the DFT code, 2 runs (145 atoms): 27 to 30 s each on one H200.", "HSE06 relaxations and searches for lower states under strain of the perfect supercell, in the DFT code (144 atoms): 37 s on one H100.", "HSE06 relaxations and searches for lower states under strain of the perfect supercell, in the DFT code, 3 runs (144 atoms): 38 to 68 s each on one H200.", "HSE06 relaxations and searches for lower states under strain, in the DFT code, 2 runs (145 atoms): 137 to 156 s each on one H200.", "DD-r²SCAN relaxation and search for lower states of the perfect supercell, in the DFT code (144 atoms): 47 s on one H200.", "DD-r²SCAN relaxation and search for lower states, in the DFT code, 2 runs (145 atoms): 40 to 53 s each on one H200.", "r²SCAN relaxation and search for lower states of the perfect supercell, in the DFT code (144 atoms): 97 s on 8 vCPUs (AMD EPYC).", "r²SCAN relaxation and search for lower states, in the DFT code, 2 runs (145 atoms): 133 to 236 s each on 8 vCPUs (AMD EPYC)."]}